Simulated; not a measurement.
{"property": "energy of a planar fault", "host": "GaSb", "host_structure": "zinc-blende", "fault": "antiphase boundary on (1 1 0)", "condition": "2×10²⁰ free holes per cm³", "series": ["The antiphase boundary on (1 1 0) in zinc-blende GaSb, by free carriers"], "definition": "The energy is the excess over the perfect crystal, for each unit of the fault's area. The two elements change places across the boundary, so that as built like atoms bond, as many of each. The carriers have a uniform background of opposite charge in place of dopants, in the neutral crystal's lattice. The smearing weakens their binding, and a deep level can draw only on the carriers of this short cell.", "method": "r²SCAN, with plane waves and PAW, in a periodic cell of 56 atoms with no vacuum, and two boundaries in its 61 Å. Its structure was searched for in the unstrained neutral crystal. The learned potential PET-MAD relaxed 4 shaken starts, and 4 in cells doubled in the plane. r²SCAN relaxed the ideal structure, the potential's lowest and a shake of the best, with the atoms and the cell's third vector free. No atom was added or removed. The best was then shaken and relaxed again with the free carriers, so a quite different form that this favours would be missed. The plane waves faded out smoothly about a cutoff of 360 eV, with Gaussian smearing of 0.1 eV, and energies are taken to zero width. It was relaxed on 12×9×1 k-points, and its energy is on 23×17×2. The DFT code's search for lower electronic states ran on each final structure, and included magnetic ones. HSE06, PBEsol and LDA repeated it as single points on r²SCAN's structures, at 300, 300 and 300 eV. The structures were scaled by 0.997 for PBEsol and 0.986 for LDA, which brings the pure host to that functional's own volume. HSE06 took the coarser mesh, and its energies add r²SCAN's change from that to the finer one. There is no spin–orbit coupling, and no vibration or temperature. Neighbours are listed out to 3.24 Å, or to 1.22 times the nearest one's distance if that is more.", "known_errors": "Boundaries of this sort haven't been checked against measurements. Cells half as long again moved 14 faults' energies by 1.2 mJ/m² (0.5%) on average, and at most by 9 (2.5%). A search with about three times the starts changed none of 19 boundaries drawn at random. The effect of strain or of carriers hasn't been checked against measurements.", "fault_energy_mJ_per_m2": {"r2SCAN": 189, "HSE06": 202, "PBEsol": 165, "LDA": 170}, "agreement": "The methods agree on the sign. They span 37, or 20% of their mean size.", "at_the_fault_r2SCAN": {"energy_for_each_cell_of_the_plane_meV": 312.9, "area_of_that_cell_ang2": 26.59, "on_the_coarser_mesh_mJ_per_m2": 189, "expansion_along_the_normal_ang": 0.016, "nearest_inequivalent_atoms": [{"element": "Ga", "height_ang": -5.43, "neighbours_ang": "4 Sb at 2.655", "bader_charge_e": 0.38}, {"element": "Sb", "height_ang": -5.43, "neighbours_ang": "3 Ga at 2.655, 1 Ga at 2.660", "bader_charge_e": -0.37}, {"element": "Ga", "height_ang": -3.28, "neighbours_ang": "3 Sb at 2.653, 1 Sb at 2.673", "bader_charge_e": 0.38}, {"element": "Sb", "height_ang": -3.25, "neighbours_ang": "3 Ga at 2.653, 1 Ga at 2.666", "bader_charge_e": -0.38}, {"element": "Sb", "height_ang": -1.17, "neighbours_ang": "3 Ga at 2.672, 1 Sb at 2.830", "bader_charge_e": -0.26}, {"element": "Ga", "height_ang": -0.99, "neighbours_ang": "1 Ga at 2.441, 1 Sb at 2.666, 2 Sb at 2.671", "bader_charge_e": 0.28}]}, "perfect_crystal_r2SCAN": {"space_group": "F-43m (216)", "unstrained_cell_to_which_the_indices_refer": {"a_ang": 6.132, "b_ang": 6.132, "c_ang": 6.132, "alpha": 90.0, "beta": 90.0, "gamma": 90.0}, "bulk_modulus_at_fixed_shape_and_sites_GPa": 54, "unstrained_gap_eV": 0.42, "atoms": [{"element": "Ga", "neighbours_ang": "4 Sb at 2.655", "bader_charge_e": 0.38}, {"element": "Sb", "neighbours_ang": "4 Ga at 2.655", "bader_charge_e": -0.37}]}, "structure_r2SCAN": {"space_group": "Pnnm (58)", "cell_ang": [[4.336, 0.0, 0.0], [0.0, 6.132, 0.0], [0.0, 0.0, 60.74]], "atoms_ang": ["Ga 2.168 3.105 1.072", "Sb 0.000 4.637 1.074", "Ga 0.000 0.039 3.241", "Sb 2.168 1.571 3.241", "Ga 2.168 3.106 5.407", "Sb 0.000 4.638 5.411", "Ga 0.000 0.042 7.575", "Sb 2.168 1.574 7.578", "Ga 2.168 3.108 9.743", "Sb 0.000 4.640 9.747", "Ga 0.000 0.070 11.894", "Sb 2.168 1.597 11.927", "Ga 2.168 3.017 14.183", "Sb 0.000 4.568 14.009", "Sb 0.000 0.042 16.340", "Ga 2.168 1.593 16.166", "Sb 2.168 3.013 18.422", "Ga 0.000 4.540 18.455", "Sb 0.000 -0.030 20.601", "Ga 2.168 1.503 20.606", "Sb 2.168 3.036 22.771", "Ga 0.000 4.568 22.774", "Sb 0.000 -0.028 24.938", "Ga 2.168 1.504 24.942", "Sb 2.168 3.039 27.108", "Ga 0.000 4.571 27.108", "Sb 0.000 -0.027 29.275", "Ga 2.168 1.505 29.276", "Sb 2.168 3.039 31.444", "Ga 0.000 4.572 31.443", "Sb 0.000 -0.027 33.611", "Ga 2.168 1.505 33.611", "Sb 2.168 3.038 35.781", "Ga 0.000 4.570 35.777", "Sb 0.000 -0.030 37.948", "Ga 2.168 1.502 37.945", "Sb 2.168 3.036 40.118", "Ga 0.000 4.569 40.113", "Sb 0.000 -0.053 42.297", "Ga 2.168 1.474 42.264", "Sb 2.168 3.108 44.379", "Ga 0.000 4.659 44.553", "Ga 0.000 -0.049 46.536", "Sb 2.168 1.502 46.710", "Ga 2.168 3.136 48.825", "Sb 0.000 4.663 48.792", "Ga 0.000 0.041 50.976", "Sb 2.168 1.574 50.972", "Ga 2.168 3.108 53.144", "Sb 0.000 4.640 53.141", "Ga 0.000 0.040 55.312", "Sb 2.168 1.572 55.308", "Ga 2.168 3.105 57.478", "Sb 0.000 4.638 57.478", "Ga 0.000 0.038 59.647", "Sb 2.168 1.571 59.645"]}, "notes_on_the_results": {"doubts": ["In HSE06 the DFT code warned of excitonic_instability. That is a numerical caution on a cell with little or no gap, and not a finding."]}, "run_times": ["r²SCAN relaxation of the perfect crystal, in the DFT code (2 atoms): 9 s on 8 vCPUs (AMD EPYC).", "a search of a boundary's structures on the learned potential PET-MAD (56 atoms): 41 s on 16 vCPUs (AMD EPYC).", "r²SCAN relaxation of a fault, with single points of it and of the perfect crystal, in the DFT code (56 atoms): 1,504 s on 16 vCPUs (Intel Xeon).", "r²SCAN relaxation of a fault under its strain or carriers, with single points of it and of the perfect crystal, in the DFT code, in which at least one calculation stopped for want of memory (56 atoms): 1,508 s on 16 vCPUs (AMD EPYC).", "HSE06 single points on r²SCAN's structures, in the DFT code (56 atoms): 953 s on 32 vCPUs (Intel Xeon).", "PBEsol search for the perfect crystal's volume, in the DFT code (2 atoms): 5 s on 8 vCPUs (AMD EPYC).", "PBEsol single points on r²SCAN's structures, in the DFT code (56 atoms): 656 s on 32 vCPUs (AMD EPYC 9755).", "LDA search for the perfect crystal's volume, in the DFT code (2 atoms): 4 s on 8 vCPUs (AMD EPYC).", "LDA single points on r²SCAN's structures, in the DFT code (56 atoms): 462 s on 32 vCPUs (AMD EPYC)."]}